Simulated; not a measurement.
{"property": "ideal tensile strength", "host": "TaN", "host_structure": "rock-salt", "load": "tension along [1 1 0]", "series": ["Ideal strengths of rock-salt TaN", "The ideal strength of rock-salt crystals in tension along [1 1 0]"], "definition": "The crystal is stretched along [1 1 0], which is z, with its atoms and the other five stresses relaxed. The x axis is along [0 0 1]. The ideal strength is the first peak of the true stress against the engineering strain, along a path that keeps the cell's periodicity and the symmetry that the load leaves. It is an upper bound for a crystal with no defects, and real ones usually fail far below it.", "method": "r²SCAN, PBEsol and RPBE each relaxed the crystal and followed its own path, in VASP 6.6.1 (a patched build), in a cell of 2 atoms with 6,859 k-points and Methfessel–Paxton smearing of 0.2 eV. All values are from plane waves to 600 eV and the PAW datasets Ta_sv_GW and N_GW_new. Stresses were corrected for the basis's Pulay stress. An optimiser of ours relaxed whatever the load's symmetry leaves free, until what was left should change the stress by about 1% or 0.02 GPa, though a point, even the peak, can be some 6% high where the crystal is about to give way. The highest point was then nudged, within that symmetry, and relaxed again more tightly. A fall of under 2% or 0.12 GPa isn't counted as a peak. The peak is the highest calculated point, so its strain can be off by half a step, and its stress can be about 2% low. The runs had no spin, and at the highest stress a start from parallel moments found no lower state. There is no spin–orbit coupling, zero-point motion or temperature.", "known_errors": "On the cases calculated so far, the main method missed its check against published measurements, most of them taken from abstracts or at second hand: the limit in tension should be at least the strength of the best whiskers, nanowires and sheets, and was 2.4 times that at the median of 31 axes. But it was over 10% below in 5, mostly fcc metals along [1 1 0], whose measurements are themselves doubtful. Over all, the order was right in 84% of the pairs whose measurements differ by over 30%. In a sample of cases, a finer k-mesh with less smearing moved most peaks by under 1%, but several metals' by up to 7%. Where a curve pauses, the mesh can also decide whether that pause counts as the first peak, and so change the value severalfold. Single points in a second code, our DFT code, on the same structures gave most peak stresses within 2%, and all over 1 GPa within 6%. A metal's first slope is less certain than its peak. ", "doubts": ["Some of these results are doubtful; see the notes after them."], "peak_stress_GPa": {"r2SCAN": 9.5, "PBEsol": 12.4, "RPBE": 9.96}, "agreement": "The methods span 2.9 GPa, or 27% of their mean size.", "strain_at_the_peak_percent": {"r2SCAN": 6.9, "PBEsol": 7.2, "RPBE": 6.9}, "how_the_path_ends": {"r2SCAN, PBEsol and RPBE": "The stress passes through a smooth peak."}, "earlier_instability": "Whether a distortion that the path forbids sets in earlier wasn't tested.", "peak_stress_over_modulus_under_this_load_r2SCAN": 0.058, "unstrained_crystal": {"space_group": "Fm-3m (225)", "conventional_cell_to_which_the_indices_refer": {"r2SCAN": {"a_ang": 4.396}, "PBEsol": {"a_ang": 4.377}, "RPBE": {"a_ang": 4.439}}, "modulus_under_this_load_from_the_elastic_constants_r2SCAN_GPa": 163, "the_same_from_a_parabola_through_the_path's_first_three_points_r2SCAN_GPa": 151, "structure_r2SCAN": {"cell_ang": [[2.198, -1.554, 1.554], [2.198, 1.554, 1.554], [0.0, 0.0, 3.108]], "atoms_ang": ["Ta 0.000 0.000 0.000", "N 2.198 0.000 3.108"]}}, "path_r2SCAN": {"columns": ["strain_percent", "stress_GPa", "energy_meV_per_atom", "volume_change_percent", "strain_along_x_percent", "strain_along_y_percent", "the_Ta–N_bond_that_stretches_most_ang"], "rows": ["0.0 | 0.0 | 0.0 | 0.0 | 0.0 | 0.0 | 2.198", "1.0 | 1.62 | 0.5 | 0.2 | 0.0 | -0.8 | 2.2", "2.5 | 4.47 | 3.4 | 0.5 | -0.1 | -1.9 | 2.206", "5.0 | 7.98 | 13.8 | 0.9 | -0.5 | -3.5 | 2.217", "6.2 | 9.4 | 20.6 | 1.1 | -0.6 | -4.2 | 2.223", "6.9 | 9.5 | 24.4 | 1.1 | -0.7 | -4.7 | 2.226", "7.2 | 9.33 | 26.2 | 1.2 | -0.7 | -4.9 | 2.227", "7.5 | 8.81 | 28.0 | 1.1 | -0.8 | -5.2 | 2.228"]}, "path_PBEsol_strain_percent_and_stress_GPa": "0.0 0.0; 1.0 1.99; 2.5 5.36; 5.0 9.75; 6.2 11.7; 6.9 12.2; 7.2 12.4; 7.5 12.3; 7.8 12.1; 8.1 11.6; 8.8 10.5; 10.0 8.93", "path_RPBE_strain_percent_and_stress_GPa": "0.0 0.0; 1.0 1.64; 2.5 4.44; 5.0 8.05; 6.2 9.55; 6.9 9.96; 7.5 9.84; 10.0 6.47", "at_the_highest_stress_r2SCAN": {"space_group": "Immm (71)", "stresses_xx_yy_zz_yz_xz_xy_GPa_tension_positive": [-0.04, 0.0, 9.5, 0.0, 0.0, 0.0], "bonds_in_the_cell_with_their_lengths_unstrained_and_here_ang": ["4 Ta–N: 2.20 to 2.23", "2 Ta–N: 2.20 to 2.18"], "structure": {"cell_ang": [[2.182, -1.481, 1.661], [2.182, 1.481, 1.661], [0.0, 0.0, 3.322]], "atoms_ang": ["Ta 0.000 0.000 0.000", "N 2.182 0.000 3.322"]}}, "notes_on_the_results": {"doubts": ["In r²SCAN this structure is unstable, or nearly so, even with no load: its lowest phonon is 9.84i THz at q = (1, 0, 0), and its stiffness's least eigenvalue 45 GPa. So the values are those of a crystal that may distort only as far as its cell and symmetry allow."]}, "run_times": ["r²SCAN relaxation of the crystal, in VASP (2 atoms): 257 s on 16 vCPUs (AMD EPYC).", "r²SCAN relaxations along the path, in VASP (2 atoms): 878 s on 16 vCPUs (AMD EPYC).", "r²SCAN single point at the peak, and a trial of moments, in VASP (2 atoms): 213 s on 16 vCPUs (AMD EPYC).", "r²SCAN phonons and stiffness of the unstrained crystal, in VASP (32 atoms): 1,301 s on 32 vCPUs (AMD EPYC).", "PBEsol relaxation of the crystal, in VASP (2 atoms): 36 s on 16 vCPUs (AMD EPYC).", "PBEsol relaxations along the path, in VASP (2 atoms): 567 s on 16 vCPUs (Intel Xeon).", "RPBE relaxation of the crystal, in VASP (2 atoms): 27 s on 16 vCPUs (AMD EPYC).", "RPBE relaxations along the path, in VASP (2 atoms): 433 s on 16 vCPUs (AMD EPYC)."]}